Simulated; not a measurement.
{"formula": "PdSnS3", "space_group": "C2/m", "property": "effective masses", "method": {"name": "r²SCAN+rVV10 without spin–orbit coupling or phonons, as the bare bands' conductivity masses, averaged over each edge's carriers at 300 K", "program": "The DFT code and BoltzTraP2 26.3.1"}, "notes": ["A carrier's mass is the harmonic mean over directions.", "The distance to the next band is the least at one k-point, among the states within 0.1 eV of the edge.", "Coordinates of k are in the reciprocal axes of the conventional cell.", "The remaining notes are on the crystal's structure and ground state.", "The gap in r²SCAN+rVV10 is typically 20 to 30% too narrow, by our tests."], "caution": "Some of these results are doubtful; see the notes after them.", "structure": {"cell": {"a": 14.735, "b": 3.595, "c": 9.247, "beta": 107.76}, "sites": [["Pd", "4i", 0.1193, 0, 0.4732], ["Sn", "4i", 0.4127, 0, 0.1864], ["S", "4i", 0.1324, 0, 0.9915], ["S", "4i", 0.3184, 0, 0.3606], ["S", "4i", 0.4154, 0, 0.6992]], "relaxed_in": "r²SCAN+rVV10", "starting_structure": "a guess, made by putting other elements into another crystal's structure, and relaxing or resizing it with learned potentials"}, "values": {"electron_mass_mₑ": 0.46, "electron_masses_by_direction_mₑ": {"along b": 0.32, "at 6° from the normal to the ab plane": 0.37, "at 6° from a": 1.4}, "electron_density_of_states_mass_mₑ": 0.82, "effective_density_of_conduction_states_at_300_K_per_cm3": 1.9e+19, "conduction_bottom_at": "near k = (0.03, 0.24, 0.49)", "distance_to_the_next_conduction_band_eV": 0.23, "hole_mass_mₑ": 1.2, "hole_masses_by_direction_mₑ": {"at 13° from the normal to the ab plane": 1.0, "along b": 1.2, "at 13° from a": 1.6}, "hole_density_of_states_mass_mₑ": 1.4, "effective_density_of_valence_states_at_300_K_per_cm3": 4.4e+19, "valence_top_at": "zone-boundary point k = (0, 0, 0.5)", "distance_to_the_next_valence_band_eV": 0.24}, "ground_state": {"method": "r²SCAN+rVV10", "program": "dft", "energy_above_hull_meV_per_atom": 88, "magnetic_order": "none"}, "notes_on_the_results": {"notes": ["The gap of these bands, 1.14 eV, is well under HSE06's with spin–orbit coupling, 1.97, so their edges may be other states than the real ones, or have other shapes."], "on_the_method": {"known_error": "These bands' gap is far from HSE06's, which our tests don't cover, and a light band's mass can then be off by a factor of two or more."}}, "run_times": {"this_property": ["r²SCAN+rVV10 single point with band energies, 5 runs (10 atoms, 60 k-points): from 8 s (bands at 69 k-points) to 14 s (bands at 320 k-points) on 16 vCPUs (AMD EPYC), summing to 56 s.", "r²SCAN+rVV10 single point with band energies (10 atoms, 60 k-points, bands at 1 k-point): 9 s on 4 vCPUs (AMD EPYC).", "BoltzTraP2, band interpolation and Boltzmann transport (10 atoms, 4 bands, 571 irreducible k-points): 7 s on 4 vCPUs (AMD EPYC).", "Together these used 16 vCPU-minutes."]}}